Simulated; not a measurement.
{"formula": "Zr2CuAl3", "space_group": "R-3m", "property": "magnetic ordering temperature, exchange couplings and magnons", "method": {"name": "r²SCAN linear response, with a classical Monte Carlo", "program": "The DFT code and UppASD 6.0.2"}, "notes": ["The spins are turned slightly, with all the electrons free to relax, and the energy is mapped on E = −Σ J e·e over pairs of unit vectors, so a positive J favours parallel spins.", "The Curie–Weiss temperature is much rougher than an ordering temperature, and can have the wrong sign where couplings compete.", "A coupling's neighbours are the number of such pairs that an atom of its first site has, on average."], "caution": "Some of these results are doubtful; see the notes after them.", "structure": {"cell": {"a": 5.311, "c": 12.464}, "sites": [["Zr", "6c", 0, 0, 0.3767], ["Cu", "3a", 0, 0, 0], ["Al", "9d", 0.5, 0, 0.5]], "relaxed_in": "r²SCAN", "starting_structure": "a guess, made by putting other elements into another crystal's structure, and relaxing or resizing it with learned potentials"}, "values": {"curie_temperature_K": 219, "mean_field_temperature_K": 399, "curie_weiss_temperature_K": 399, "model_keeps_the_order": true, "magnon_bandwidth_meV": 512, "mean_spins_with_what_they_induce_μB": {"Zr": 0.74}, "chief_couplings": [{"pair": "Zr–Zr", "distance_Å": 3.07, "neighbours": 1, "J_meV": 53.6}, {"pair": "Zr–Zr", "distance_Å": 3.25, "neighbours": 3, "J_meV": 15.8}, {"pair": "Zr–Zr", "distance_Å": 5.16, "neighbours": 6, "J_meV": 2.5}, {"pair": "Zr–Zr", "distance_Å": 5.31, "neighbours": 6, "J_meV": -1.6}, {"pair": "Zr–Zr", "distance_Å": 6.14, "neighbours": 6, "J_meV": -1.2}, {"pair": "Zr–Zr", "distance_Å": 6.23, "neighbours": 3, "J_meV": -2.2}, {"pair": "Zr–Zr", "distance_Å": 7.85, "neighbours": 3, "J_meV": -3.0}]}, "ground_state": {"method": "r²SCAN", "program": "dft", "energy_above_hull_meV_per_atom": 0, "magnetic_order": "ferromagnetic"}, "notes_on_the_results": {"notes": ["In this calculation it is a metal.", "All of one atom's couplings add up to: Zr +103 meV. The model fades them out between 12 and 24 Å, and each sum is of the faded ones, though the chief couplings are given whole.", "In the model this order is stable against every small turn, so no spiral, canting or other order lies lower.", "Moments this small change their size as they turn, which the model leaves out, so the temperatures may be wrong by a factor of two or more. Couplings that oppose this order cancel 34% of those that favour it. The Monte Carlo's figure is sensitive to errors in that share.", "The magnons are from linear spin-wave theory without anisotropy, and the stiffness D of ħω = Dq² is 596 meV Å², the geometric mean of three principal values that run from 390 to 1400. That is an exchange stiffness A of 3.5 pJ/m. But the long waves depend too much on distant couplings for that to be given as a value. The higher magnons would be broadened by the electrons' spin flips. The model holds these small moments at a fixed size, so its magnons may be far off.", "The response is on a k-mesh of 1,024 points, with a smearing of 0.1 eV.", "A metal's distant couplings converge slowly. In our test on 142 metals of up to 16 atoms, by the force theorem, a k-mesh 1.5 times as fine, with the couplings faded out by 36 Å, changed the mean-field temperature by a median 1%. It changed those stiffnesses and magnon speeds that we would give as values by a median 3%, and one in ten by over 14%, and it reversed the order's stability against small turns in 9 of the metals.", "The remaining notes are on the crystal's structure and ground state.", "Learned potentials relaxed some other structures of this formula and put them higher, and DFT didn't calculate them, so one may still be lower.", "DFT often gives a metal weak moments that the real one lacks, so this one's may not be real."]}, "run_times": {"this_property": ["r²SCAN single point (6 atoms, 175 k-points, spin-polarised, light settings): 7 s on 4 vCPUs (AMD EPYC).", "r²SCAN single point with exchange couplings (6 atoms, 1,024 k-points, spin-polarised): 5.7 min on 4 vCPUs (Intel Xeon).", "UppASD, classical Heisenberg Monte Carlo temperature scan with the model's ground state and spin waves (2 spins and 1,134 couplings per cell, supercells of some thousands of spins): 3.7 min on 4 vCPUs (AMD EPYC).", "Together these used 38 vCPU-minutes."]}}